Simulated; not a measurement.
{"formula": "FrGdSe2", "space_group": "R-3m", "property": "band gap", "method": {"name": "HSE06, without phonons or spin–orbit coupling, but for the values that name the coupling", "program": "dft", "known_error": "In our tests on 150 semiconductors to which it gave 1 to 4 eV, HSE06 missed the measured gap by 0.3 eV on average, and was up to about 1 eV too narrow in ionic ones."}, "notes": ["Whether the gap is direct is judged in the zone of the magnetic cell, which is twice as large as the crystal's primitive cell and folds its bands.", "That is with the moments along c, and is only an estimate, since a magnet's band edges may be other states in the two methods.", "The remaining notes are on the crystal's structure and ground state.", "Nearly all the compounds of Fr from which the hull is built are copies of like elements' compounds, so a missing competing phase is likelier than usual.", "r²SCAN+rVV10 can choose the wrong magnetic order, or give one to a crystal that really has none."], "structure": {"cell": {"a": 4.267, "c": 25.436}, "sites": [["Fr", "3a", 0, 0, 0], ["Gd", "3b", 0, 0, 0.5], ["Se", "6c", 0, 0, 0.228]], "relaxed_in": "r²SCAN+rVV10", "starting_structure": "a guess, made by putting other elements into another crystal's structure, with its cell estimated from like compounds, by learned potentials and a fit to DFT's volumes"}, "values": {"band_gap_eV": 2.6, "gap_type": "indirect", "least_direct_gap_eV": 2.69, "band_gap_with_spin_orbit_eV": 2.46}, "ground_state": {"method": "r²SCAN+rVV10", "program": "dft", "energy_above_hull_meV_per_atom": 0, "band_gap_eV": 2.15, "band_gap_with_spin_orbit_eV": 2.02, "magnetic_order": "antiferromagnetic"}, "notes_on_the_results": {"notes": ["The gap with spin–orbit coupling is HSE06's, less the 0.14 eV that the coupling takes from the gap in r²SCAN+rVV10 on this structure."]}, "run_times": {"this_property": ["HSE06 single point with band energies (8 atoms, 30 k-points, bands at 4 k-points, spin-polarised): 41 s on 32 vCPUs (Intel Xeon).", "PBEsol+U single point (8 atoms, 10 k-points, spin-polarised): 11 s on 4 vCPUs (Intel Xeon).", "HSE06 single point (8 atoms, 30 k-points, spin-polarised): 40 s on 16 vCPUs (Intel Xeon).", "Together these used 33 vCPU-minutes."]}}